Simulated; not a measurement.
{"formula": "Hf5Sn3Se", "space_group": "P6_3/mcm", "property": "Bader charges", "method": {"name": "r²SCAN, with Bader's analysis of the density", "program": "our DFT code", "known_error": "In our tests on over 100 crystals, our DFT code's and VASP's mean charges of an element differed by 0.01 e in the median, and by about 0.3 e at most, in perchlorates, where our DFT code's match a calculation with all the electrons."}, "notes": ["Sites are numbered by element in the order of the structure's list, and are given only where an element's atoms differ by 0.05 e or more.", "A Bader charge is not an oxidation state: in a salt it's usually smaller, and in an alloy it also counts how the atoms share the space.", "Our own script averages the atoms' charges, and gives any maximum of the density on a bond between two like atoms of a non-metal or metalloid to those atoms.", "Electrons between the atoms, as in an electride, count as an atom's unless the density has a maximum there.", "The values leave out spin–orbit coupling."], "values": {"mean_charges_e": {"Hf": 1.19, "Sn": -1.54, "Se": -1.34}, "charges_of_unlike_sites_e": {"Hf1": 1.01, "Hf2": 1.32}, "mean_basin_volumes_Å3": {"Hf": 16.5, "Sn": 27.9, "Se": 21.3}}, "structure": {"cell": {"a": 8.517, "c": 5.98}, "sites": [["Hf", "4d", "1/3", "2/3", 0], ["Hf", "6g", 0.2655, 0, 0.25], ["Sn", "6g", 0.6052, 0, 0.25], ["Se", "2b", 0, 0, 0]], "relaxed_in": "r²SCAN", "starting_structure": "a guess, made by putting other elements into another crystal's structure, and relaxing or resizing it with learned potentials"}, "ground_state": {"method": "r²SCAN", "program": "our DFT code", "energy_above_hull_meV_per_atom": 0, "magnetic_order": "none"}, "run_times": {"this_property": ["Our DFT code, r²SCAN single point with Bader charges (18 atoms, 324 k-points): 25 s on 16 vCPUs (Intel Xeon)."]}}